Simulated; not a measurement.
{"property": "nucleation of a metal on a surface: a small cluster, flat against heaped", "metal": "Nb", "atoms": 5, "substrate": "TiN(111), with a full layer of O in the places of the next N", "series": ["Nb clusters on TiN(111), with a full layer of O in the places of the next N, by the number of atoms", "Clusters of 5 atoms on TiN(111), with a full layer of O in the places of the next N, by the metal", "Clusters of 5 Nb atoms, by the substrate"], "slab": "The slab was cut from the bulk crystal, with 7 atomic layers, of which 4 are Ti. The lowest 3 are held at the bulk's places. A held layer of O covers its back. Its cell has 108 atoms. The full, ordered layer is an idealised ending.", "method": "Plane-wave PAW DFT, with a dipole correction, a 3×3 k-mesh and 0.15 eV of Gaussian smearing, from which the energies are extrapolated to none. r²SCAN+rVV10 (cutoff 570 eV) chose the structures. RPBE (510 eV) and PBEsol (510 eV) relaxed those again wherever they give a value, with no wider search. All are on r²SCAN+rVV10's lattice. In the DFT code each final energy had a search for lower electronic states with collinear spins, which doesn't try every magnetic order. There is no spin–orbit, zero-point or thermal term, and no vibrations were calculated. The free atom is in each method's lowest state, which needn't be the real atom's.", "search": "The learned potentials PET-MAD-S v1.6.0 and PET-OMat-S v1.0.0 (with D3) and a third one relaxed 510 random, grown and altered starts, and any that split or came within 4.3 Å of its periodic image was dropped. r²SCAN+rVV10 at 450 eV on a 2×2 k-mesh shifted off Γ began to relax 24 of their low structures, and went on with 7, of which 3 had the full settings. A potential also chose some of the relaxations' steps, but every structure here ends on DFT's own forces (at most 0.06 eV/Å, or 0.08 in the other relaxed methods).", "definitions": "A cluster is heaped if an atom sits on top of others, or stands over 1.2 Å above one and clearly further from the slab, so an upright one counts. Any other is called flat, and can be tilted, puckered or even three-dimensional. Either may be a saddle. One under which a bond of the slab has parted counts apart, as reacted. Reactions, alloying and defects weren't searched for. But for their difference, the energies are of the lower of flat and heaped, and a positive binding is a gain.", "known_errors": "This method missed our own marks against measurements. In r²SCAN+rVV10, dimers' binding on metals had a median error of 47% (0.09 eV; always guessing the measured median gives 34%), too strong in 6 of 14, with the right sign in 10 of 11 changes over 0.1 eV. Lone atoms' binding, nearly all on metals, had a median error of 26% (0.53 eV; always guessing the measured median gives 15%), too strong in 21 of 26, with the right sign in 48 of 62 changes over 0.1 eV. Whether the flat cluster of six is the lower gave the observed wetting in 50 of 59 pairs, and wrongly said 'wets' in 9 and 'does not wet' in 0, while guessing that metals alone are wetted gets 50. No nitride, silica or passivated face was among these. A search of twice the effort from another seed, on 25 random pairs of this sort, ended over 0.1 eV lower for 8 of 129 structures and as much higher for 1 (by at most 1.2 eV, or 11% of that one's binding against free atoms). It found 6 forms that the first hadn't, and missed 3. With a denser mesh (and a metal one layer thicker) or a wider sheet, the binding per atom of 12 clusters of four against free atoms moved by at most 0.09 eV (2%). Heaped less flat moved by at most 0.11 eV (10% of its mean size), but for one case whose new search missed the lowest heap, by 2.0 eV.", "doubts": ["Some of these results are doubtful; see the notes after them."], "note": "Its flat form's atoms differ in height by 0.9 Å, so that form isn't a level layer.", "energies_eV": {"heaped less flat, for the whole cluster (positive if flat is lower)": {"r²SCAN+rVV10": -0.74, "PBEsol": -0.88}, "binding per atom, against lone adatoms": {"r²SCAN+rVV10": -0.09, "PBEsol": -0.28}, "binding of the last atom, against a lone adatom": {"r²SCAN+rVV10": -0.11, "PBEsol": -0.63}, "energy per atom over the bulk metal": {"r²SCAN+rVV10": 1.9, "PBEsol": 1.88}, "binding per atom, against free atoms": {"r²SCAN+rVV10": 4.86, "PBEsol": 5.83}}, "agreement_on_the_sign": {"heaped less flat, for the whole cluster (positive if flat is lower)": "all 2 methods agree", "binding per atom, against lone adatoms": "all 2 methods agree"}, "changes_of_form": ["In RPBE the heaped cluster reacted with the surface."], "structures_in_r²SCAN+rVV10": {"surface_cell_ang": [[10.35, 0.0], [-5.17, 8.96]], "flat": {"shape": "planar", "raised_atoms": 0, "distances_between_neighbours_ang": [2.29, 2.52, 2.6, 2.67, 2.71, 2.93, 3.27], "each_atom's_nearest_in_the_slab_ang": ["O 2.14", "O 2.10, O 2.26, O 2.34", "O 2.11, O 2.24", "O 1.97, O 2.06", "O 2.06"], "heights_over_the_clean_slab's_highest_atom_but_H_ang": [2.16, 1.47, 1.71, 1.26, 2.13], "largest_move_of_a_slab_atom_but_H_ang": 0.33, "bader_charge_e": 3.54, "atoms'_Hirshfeld_moments_muB": [0.0, 0.0, 0.0, 0.0, 0.0], "moment_of_the_cell_muB": 0.0, "work_function_eV": 3.58, "binding_within_the_cluster_lifted_off_and_frozen_eV": 13.26, "binding_of_that_frozen_cluster_to_the_slab_eV": 10.32, "distance_to_its_periodic_image_ang": 5.1, "atoms_from_its_middle_ang": ["Nb -1.74 -1.06 0.42", "Nb -0.76 1.38 -0.28", "Nb 1.08 -0.45 -0.03", "Nb 1.51 2.76 -0.49", "Nb -0.09 -2.64 0.38"], "nearest_slab_atoms_ang": ["O 2.62 1.49 -1.50", "O -0.08 -2.93 -1.66", "O -0.21 3.29 -1.51", "O -0.03 0.08 -1.75", "O -2.57 -1.36 -1.53", "O 2.43 -1.33 -1.59", "O -2.56 1.61 -1.63", "O 2.45 4.53 -1.56", "Ti 0.81 1.68 -2.65", "Ti 3.42 3.09 -2.73", "Ti 0.81 -1.44 -2.84", "Ti 0.76 4.64 -2.72", "Ti -1.85 0.09 -2.81", "Ti -1.83 3.15 -2.73"]}, "heaped": {"shape": "three-dimensional", "raised_atoms": 1, "distances_between_neighbours_ang": [2.42, 2.61, 2.61, 2.64, 2.72, 2.72, 3.01, 3.01], "each_atom's_nearest_in_the_slab_ang": ["O 2.03, O 2.12, O 2.22", "O 2.03, O 2.12, O 2.23", "O 2.11, O 2.33", "O 2.11, O 2.33", "O 3.53"], "heights_over_the_clean_slab's_highest_atom_but_H_ang": [1.3, 1.3, 1.79, 1.79, 3.33], "largest_move_of_a_slab_atom_but_H_ang": 0.43, "bader_charge_e": 3.61, "atoms'_Hirshfeld_moments_muB": [-0.1, 0.1, 0.7, -0.7, 0.0], "moment_of_the_cell_muB": 0.0, "work_function_eV": 3.2, "binding_within_the_cluster_lifted_off_and_frozen_eV": 14.47, "binding_of_that_frozen_cluster_to_the_slab_eV": 9.84, "distance_to_its_periodic_image_ang": 6.8, "atoms_from_its_middle_ang": ["Nb 1.44 -1.32 -0.60", "Nb 1.44 1.32 -0.60", "Nb -1.54 1.21 -0.11", "Nb -1.53 -1.21 -0.11", "Nb 0.19 0.00 1.43"], "nearest_slab_atoms_ang": ["O -0.23 1.50 -1.74", "O -0.23 -1.50 -1.74", "O 2.78 0.00 -1.58", "O 2.48 -2.95 -1.71", "O 2.48 2.95 -1.71", "O -2.63 0.00 -1.77", "O -2.65 2.92 -1.79", "O -2.65 -2.92 -1.79", "Ti 0.82 0.00 -2.83", "Ti -1.86 1.50 -3.01", "Ti -1.86 -1.50 -3.01", "Ti 0.77 -3.07 -2.92", "Ti 0.77 3.06 -2.92", "Ti 3.41 -1.49 -2.85", "Ti 3.41 1.49 -2.85"]}}, "lone_adatom": {"binding_against_the_free_atom_eV": {"r²SCAN+rVV10": 4.95, "RPBE": 4.71, "PBEsol": 6.11}, "in_r²SCAN+rVV10": {"each_atom's_nearest_in_the_slab_ang": ["O 2.00, O 2.00, O 2.00"], "heights_over_the_clean_slab's_highest_atom_but_H_ang": [1.01], "largest_move_of_a_slab_atom_but_H_ang": 0.24, "bader_charge_e": 1.42, "atoms'_Hirshfeld_moments_muB": [0.0], "moment_of_the_cell_muB": 0.0, "work_function_eV": 4.11}}, "free_atom's_unpaired_electrons": {"r²SCAN+rVV10": 5.0, "RPBE": 5.0, "PBEsol": 5.0}, "bulk_metal_cohesive_energy_eV": {"r²SCAN+rVV10": 6.76, "RPBE": 6.39, "PBEsol": 7.7}, "clean_slab_in_r²SCAN+rVV10": {"work_function_eV": 5.64}, "other_runs": "Those of the lone adatom, the clean slab and the other references are in this pair's record of two atoms, and each smaller cluster's in its own.", "notes_on_the_results": {"doubts": ["With 2 Nb, a flat structure that was about 0.9 eV lower on the rough settings didn't keep that form as it was relaxed further. So the flat one that is left lies high, and the energies that would rest on it are left out.", "With 5 Nb a learned potential gave a lower structure that came too near its periodic image, such as an endless chain, so a larger cell may hold a lower and longer shape.", "With 2, 3 and 4 Nb a reacted structure lies lower in r²SCAN+rVV10, so the intact ones that the energies use are only metastable.", "The program questioned the state or energy of the free atom in PBEsol (fractionally_occupied_shell)."]}, "run_times": ["relaxations with a learned potential, and not DFT, 5 runs (113 atoms): 2 to 16 s each on one shared H100.", "search for a cluster's structures on the learned potential PET-MAD-S v1.6.0 (113 atoms): 409 s on 8 vCPUs (Intel Xeon).", "search for a cluster's structures on the learned potential PET-OMat-S v1.0.0 (113 atoms): 640 s on 8 vCPUs (AMD EPYC).", "r²SCAN+rVV10 points of a first look at a cluster, in the DFT code, 11 runs (113 atoms): 10 to 17 s each on one H100.", "r²SCAN+rVV10 points of a first look at a cluster (first steps chosen on PET-MAD-S v1.6.0, corrected to them), in the DFT code, 7 runs (113 atoms): 19 to 30 s each on one H100.", "r²SCAN+rVV10 points of a first look at a cluster (first steps chosen on PET-OMat-S v1.0.0, corrected to them), in the DFT code, 6 runs (113 atoms): 17 to 33 s each on one H100.", "r²SCAN+rVV10 points that relax a cluster (first steps chosen on PET-MAD-S v1.6.0, corrected to them), in the DFT code, 3 runs (113 atoms): 16 to 30 s each on one H100.", "r²SCAN+rVV10 points that relax a cluster, with the search for lower states (first steps chosen on PET-MAD-S v1.6.0, corrected to them), in the DFT code, 2 runs (113 atoms): 89 to 183 s each on one H100.", "r²SCAN+rVV10 points that relax a cluster, with the search for lower states, in the DFT code (113 atoms): 170 s on one H100.", "RPBE points that relax a cluster, with the search for lower states (first steps chosen on PET-MAD-S v1.6.0, corrected to them), in the DFT code, 2 runs (113 atoms): 48 to 107 s each on one H100.", "PBEsol points that relax a cluster, with the search for lower states (first steps chosen on PET-MAD-S v1.6.0, corrected to them), in the DFT code, 2 runs (113 atoms): 44 to 59 s each on one H100.", "r²SCAN+rVV10 single points of a cluster lifted off its slab, with the search for lower states, in the DFT code, 2 runs (5 atoms): 26 to 29 s each on one H100."]}